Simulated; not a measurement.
{"property": "how strain changes a point defect's energies", "host": "hexagonal La2O3", "formula": "La2O3", "defect": "a vacancy of La paired with an interstitial H", "symbol": "v_La–H_i", "method": "Plane-wave PAW DFT, in a supercell of 120 sites with one k-point away from Γ, Gaussian smearing of 0.01 eV and no symmetry, at 0 K and without vibrations, dispersion or spin–orbit coupling. Each charge starts from its own lowest site, structure and spin, which a search of many sites, rebonded shapes and random moves had found in r²SCAN and HSE06, without strain and with an older build. HSE06 relaxed the atoms to 0.005 eV/Å without strain, and to 0.01 at each strain of the series. DD-r²SCAN and r²SCAN each moved the atoms again, without strain. Each method has its own lattice and elastic constants, and its cutoff's middle is 510 eV in HSE06, 570 eV in DD-r²SCAN and 570 eV in r²SCAN. DD-r²SCAN is a dielectric-dependent global hybrid on r²SCAN, whose 22.5% of exact exchange is the inverse of r²SCAN's optical permittivity. Each relaxed cell was searched for lower electronic states. A strained one starts from the unstrained structure and magnetic order, so another form may come lower under strain. Dipoles come from the stress less the perfect supercell's, averaged over the defect's own symmetry. Charged formation energies have Kumagai and Oba's correction, with r²SCAN's static permittivity and its slope in the strain. Their dipoles take the band edge's own slope, in place of the program's estimated offset.", "known_error": "Against measurements, and as a share of their mean size, HSE06 missed the volumes of 12 dopants in Si, Ge, GaAs and diamond by 20% on average, the pressure shifts of 16 levels in Si, Ge, GaAs and InP by 19%, and the traceless dipoles of 6 defects in Si and diamond by 26%, with every clear sign right. Most of those levels' shifts are largely the band's own. No other host was checked, and so no oxide or nitride.", "definitions": "Strain and stress are positive in tension. The conventional cell's a lies along x and its b in the plane of x and y, and tensors are listed as xx, yy, zz, yz, xz and xy. The elastic dipole is minus the formation energy's slope in the strain, with the atoms' chemical potentials fixed. The relaxation volume is that energy's slope in the pressure, where 1 Å³ is 6.24 meV/GPa. It's the crystal's change of volume at a fixed number of sites. An atom's listed neighbours are only its nearest, and may leave out bonds that are over about a tenth longer. So these volumes and the series leave out the new site that a vacancy's atom may take elsewhere, which its formation volume and enthalpy would include. A charged defect's values depend on where its electrons go, and have the Fermi level tied to the valence band's top unless they name the conduction band. Where a strain splits either edge, dipoles and slopes take its mean, while the series takes the highest valence state and the lowest conduction one. In this host two valleys of the valence band's top are nearly level, so its slope is a blend of theirs. Under biaxial strain the crystal is a film on the named plane with a free face, and under uniaxial stress a bar along the named direction with free sides, both by linear elasticity. Slopes are for the printed orientation under each equivalent plane or direction. The series takes at each sign the one that lowers the energy most, as if the defect could turn. Each charge is oriented and turned by itself, so the difference of two charges' printed slopes needn't be a level's. The values hold only for the printed form and its copies under the host's symmetry. Any form on an unlike site or along an unlike bond wasn't strained, though it can lie close in energy and have slopes of the other sign.", "notes": ["At the charge -4: In the search this pair lay above its separated parts at every Fermi level, so it isn't bound, and would last only while they can't move.", "By the search it can also take the charge 0 and +1, at which it wasn't strained.", "In HSE06 the correction for the charge's images gives +7 Å³ of the relaxation volume of the charge -4, which is less sure for that."], "host_crystal": {"space_group": "P-3m1", "a_b_c_Å": {"HSE06": [3.919, 3.919, 6.139], "DD-r²SCAN": [3.923, 3.923, 6.111], "r²SCAN": [3.935, 3.935, 6.127]}, "volume_per_atom_Å3": {"HSE06": 16.33, "DD-r²SCAN": 16.29, "r²SCAN": 16.43}, "bulk_modulus_GPa": {"HSE06": 117, "DD-r²SCAN": 121, "r²SCAN": 116}, "elastic_constants_in_HSE06_GPa": {"C11": 215, "C12": 127, "C13": 83, "C14": 35, "C24": -35, "C33": 138, "C44": 63, "C56": 35, "C66": 44}, "band_gap_eV": {"HSE06": 5.28, "DD-r²SCAN": 6.05, "r²SCAN": 4.23}, "gap_under_pressure_meV_per_GPa": {"HSE06": 5.2, "DD-r²SCAN": 3.0, "r²SCAN": 1.8}, "dipole_to_add_per_unit_charge_for_the_conduction_band_in_HSE06_eV": [3.6, 3.6, -1.3, 0.0, 0.0, 0.0]}, "states": [{"charge": -2, "net_spin_μB": 0, "structure_in_HSE06": {"point_group_within_0.1_Å": "m", "in_words": "One H has 1 O at 0.96 Å, and lies 1.16 Å from a site of La, which in the perfect crystal has 7 neighbours at a mean 2.53 Å. The host's other largest moves are O by 0.91 Å, O by 0.37 Å, O by 0.35 Å and O by 0.32 Å.", "nearest_atoms_Å": ["H 0.00 0.00 0.00", "O 0.80 0.46 -0.28", "O -0.89 2.07 1.99", "O -0.94 -0.54 -2.96", "O -0.89 2.03 -4.34", "O -3.15 -1.84 -4.35"]}, "Bader_charges_and_volumes_in_HSE06": "H +0.59 e and 3.6 Å³; the perfect host's La +2.13 e and 18.6 Å³; the perfect host's O -1.42 e and 14.8 Å³", "elastic_dipole_eV": {"HSE06": [7.4, 6.8, 4.5, -0.2, -0.3, 0.6], "DD-r²SCAN": [6.4, 5.8, 3.2, -0.1, -0.2, 0.5], "r²SCAN": [7.0, 6.5, 2.0, -0.1, -0.2, 0.4]}, "relaxation_volume_Å3": {"HSE06": 7.5, "DD-r²SCAN": 5.7, "r²SCAN": 5.1}, "relaxation_volume_with_the_Fermi_level_at_the_conduction_band_Å3": {"HSE06": 5.8, "DD-r²SCAN": 4.7, "r²SCAN": 4.5}, "slopes_of_the_formation_energy": {"meV_per_%_of_biaxial_strain": {"(0 0 1)": {"HSE06": -88, "DD-r²SCAN": -82, "r²SCAN": -110}}, "meV_per_%_of_strain_under_uniaxial_stress": {"[1 0 0], [1 1 0]": {"HSE06": -22, "DD-r²SCAN": -21, "r²SCAN": -26}, "[0 1 0]": {"HSE06": -1, "DD-r²SCAN": -4, "r²SCAN": -11}}}}, {"charge": -4, "net_spin_μB": 0, "structure_in_HSE06": {"point_group_within_0.1_Å": "m", "in_words": "One H lies between the sites, with 3 La at 2.43 to 2.54 Å, 2 O at 2.49 to 2.50 Å, 5 O at 2.68 to 2.88 Å and 2 La at 2.80 to 2.84 Å. One O has 3 La at 2.31 to 2.34 Å and 1 La at 2.57 Å, and lies 0.98 Å from a site of O, which in the perfect crystal has 4 neighbours at a mean 2.38 Å. A site of La, which in the perfect crystal has 7 neighbours at a mean 2.53 Å, is empty, with 3 O at 2.53 to 2.60 Å, 3 O at 3.04 to 3.09 Å and 1 O at 3.42 Å from its middle. The host's other largest moves are O by 0.41 Å, O by 0.38 Å, O by 0.35 Å and O by 0.33 Å.", "nearest_atoms_Å": ["O -0.69 0.41 -1.67", "H 1.31 -0.76 -0.10", "La -2.68 1.54 -1.36", "La 1.37 1.41 -1.22", "La -0.54 -1.87 -1.21", "O 3.43 0.37 -0.74", "O 1.36 -3.18 -0.76", "O -2.70 1.56 0.95", "La 3.23 -1.89 -1.31", "La -0.64 0.36 -4.24", "O -0.67 -2.14 1.07", "O 1.52 1.64 1.07", "O 3.40 -1.98 1.10", "La 3.19 0.29 1.70", "La 1.33 -2.96 1.70", "O 1.58 -0.93 -2.97", "O -2.88 -0.91 -3.01", "O -0.66 2.98 -3.04", "O -2.86 -0.92 3.38", "O 1.59 -0.97 3.37"]}, "Bader_charges_and_volumes_in_HSE06": "H -0.61 e and 8.8 Å³; O -1.41 e and 14.6 Å³", "elastic_dipole_eV": {"HSE06": [20.5, 20.7, 10.4, -0.6, 1.0, 0.2], "DD-r²SCAN": [19.9, 20.1, 8.7, -0.5, 0.9, 0.1], "r²SCAN": [21.0, 21.1, 6.3, -0.5, 0.9, 0.1]}, "relaxation_volume_Å3": {"HSE06": 19.6, "DD-r²SCAN": 17.1, "r²SCAN": 16.1}, "relaxation_volume_with_the_Fermi_level_at_the_conduction_band_Å3": {"HSE06": 16.2, "DD-r²SCAN": 15.2, "r²SCAN": 15.0}, "slopes_of_the_formation_energy": {"meV_per_%_of_biaxial_strain": {"(0 0 1)": {"HSE06": -287, "DD-r²SCAN": -290, "r²SCAN": -341}}, "meV_per_%_of_strain_under_uniaxial_stress": {"[1 0 0], [0 1 0]": {"HSE06": -53, "DD-r²SCAN": -59, "r²SCAN": -68}, "[1 1 0]": {"HSE06": -41, "DD-r²SCAN": -50, "r²SCAN": -60}}}}], "levels": [{"transition": "(-2/-4)", "above_the_valence_band_eV": {"HSE06": 4.14, "DD-r²SCAN": 4.6, "r²SCAN": 3.35}, "growth_of_its_distance_from_the_valence_band_meV_per_GPa": {"HSE06": 38, "DD-r²SCAN": 36, "r²SCAN": 34}, "growth_of_its_distance_from_the_conduction_band_meV_per_GPa": {"HSE06": -33, "DD-r²SCAN": -33, "r²SCAN": -33}}], "agreement_of_the_methods": "Each of the defect's volumes and slopes has 3 methods. Of the 12 that aren't close to zero, they agree on every sign, and their range is a median 20% of the largest size. They agree on the order of the charges' volumes.", "series_in_HSE06": {"hydrostatic_pressure": {"volume_change_%": [-1.5, 0.0, 1.5], "pressure_GPa": [1.81, 0.0, -1.7], "band_gap_eV": [5.284, 5.28, 5.272], "charge_-2": {"change_in_formation_energy_meV": [65, 0, -89], "mean_distance_from_H_to_its_1_nearest_O_Å": [0.963, 0.962, 0.962]}, "charge_-4": {"change_in_formation_energy_meV": [185, 0, -213], "mean_distance_from_H_to_its_3_nearest_La_Å": [2.466, 2.469, 2.472], "mean_distance_from_an_empty_site_of_La_to_its_neighbours_less_any_that_has_left_its_site_Å": [2.865, 2.899, 2.934]}, "(-2/-4)_above_the_valence_band_eV": [4.196, 4.136, 4.075]}, "biaxial_strain_on_(0 0 1)": {"strain_%": [-2.0, -1.0, 0.0, 1.0, 2.0], "stress_GPa": [-5.24, -2.52, 0.0, 2.3, 4.39], "volume_change_per_unit_strain": 0.79, "band_gap_eV": [5.377, 5.353, 5.28, 5.163, 5.05], "rise_of_the_valence_top_beyond_its_mean_slope_meV": [62, 15, 0, 29, 56], "charge_-2": {"change_in_formation_energy_meV": [-24, 40, 0, -166, -367], "mean_distance_from_H_to_its_1_nearest_O_Å": [0.964, 0.963, 0.962, 0.962, 0.962]}, "charge_-4": {"change_in_formation_energy_meV": [258, 210, 0, -424, -881], "mean_distance_from_H_to_its_3_nearest_La_Å": [2.408, 2.44, 2.469, 2.496, 2.521], "mean_distance_from_an_empty_site_of_La_to_its_neighbours_less_any_that_has_left_its_site_Å": [2.862, 2.88, 2.899, 2.918, 2.938]}, "(-2/-4)_above_the_valence_band_eV": [4.277, 4.221, 4.136, 4.007, 3.879]}, "uniaxial_stress_along_[1 0 0]_unless_another_is_named": {"strain_%": [-1.0, 0.0, 1.0], "stress_GPa": [-0.83, 0.0, 0.81], "volume_change_per_unit_strain": 0.13, "band_gap_eV": [5.257, 5.28, 5.249], "rise_of_the_valence_top_beyond_its_mean_slope_meV": [35, 0, 14], "charge_-2": {"direction": ["[0 1 0]", null, "[1 0 0]"], "change_in_formation_energy_meV": [-79, 0, -60], "mean_distance_from_H_to_its_1_nearest_O_Å": [0.962, 0.962, 0.962]}, "charge_-4": {"direction": ["[1 1 0]", null, "[1 0 0]"], "change_in_formation_energy_meV": [-117, 0, -118], "mean_distance_from_H_to_its_3_nearest_La_Å": [2.471, 2.469, 2.476], "mean_distance_from_an_empty_site_of_La_to_its_neighbours_less_any_that_has_left_its_site_Å": [2.899, 2.899, 2.903]}, "(-2/-4)_above_the_valence_band_eV": [4.117, 4.136, 4.107]}}, "run_times": ["HSE06 relaxation and search for lower states of the perfect supercell, in the DFT code (120 atoms): 48 s on one H200.", "HSE06 relaxation and search for lower states, in the DFT code, 2 runs (120 atoms): 32 to 37 s each on one H200.", "HSE06 relaxations and searches for lower states under strain of the perfect supercell, in the DFT code, 5 runs (120 atoms): 47 to 87 s each on one H200.", "HSE06 relaxations and searches for lower states under strain, in the DFT code, 2 runs (120 atoms): 198 to 210 s each on one H200.", "DD-r²SCAN relaxation and search for lower states of the perfect supercell, in the DFT code (120 atoms): 39 s on one H200.", "DD-r²SCAN relaxation and search for lower states, in the DFT code (120 atoms): 53 s on one H200.", "DD-r²SCAN relaxation and search for lower states, in the DFT code (120 atoms): 49 s on one H100.", "r²SCAN relaxation and search for lower states of the perfect supercell, in the DFT code (120 atoms): 177 s on 8 vCPUs (AMD EPYC).", "r²SCAN relaxation and search for lower states, in the DFT code, 2 runs (120 atoms): 176 to 249 s each on 8 vCPUs (AMD EPYC)."]}